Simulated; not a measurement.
{"material": "Fm-3m Ag(100) on Im-3 IrAs₃(100)", "family": "metals on semiconductors and insulators", "design": {"substrate": "IrAs3", "film": "Ag", "fit": 1}, "method": "One abrupt interface between two stoichiometric slabs in vacuum, at 0 K, with the film strained to the substrate. Indices are on the axes of each space group's standard setting. Each crystal was relaxed beforehand in r²SCAN+rVV10 in VASP. The learned potential PET-MAD ranked its faces and endings, and with D3 chose the arrangement, and but for magnetic metals and some other magnets set the film's thinning and inner displacements and each slab's far face, which DFT holds as they are. r²SCAN+rVV10 in our DFT code (PAW, 480 eV, dipole correction) relaxed up to 6 Å on each side of the interface, and the same atoms of each slab alone, for up to three pairs of endings. The values are those of the pair with the highest work of separation less the cost of its two cuts, which is the potential's less what the bare slabs gain in DFT. Band edges are those of the unstrained bulk crystals in HSE06, plus any spin–orbit shift from r²SCAN in VASP, lined up by the atoms' potentials in each slab's middle, and followed to the interface along any field there.", "check_against_measurements": {"summary": "The barriers were compared with published measurements on 249 pairs, whatever face was measured and with a pair's two barriers related by its measured gap, and were 0.45 eV off for electrons and 0.53 for holes (root mean square), with the largest misses on wide gaps. Their differences between two substrates under one metal beat predicting none, though for electrons only narrowly without the gaps of over 5 eV, but those between two metals on one substrate didn't: they were 0.44 eV off against 0.38, though 70% of those measured at 0.2 eV or more had the right sign. The works were compared with those of 62 pairs, mostly from liquid drops on ceramics or glass and then raised by 28% (the median by which the solid metals' calculated surface energies exceed their liquids' measured surface tensions), and were 0.76 J/m² too high on average, most of all on nitrides, SiC and diamond, and their differences were worse than predicting none (1.04 against 0.54 J/m²). The dipole is unchecked. Where two metals' barriers were calculated to differ by 0.65 eV or more, the measured difference was typically a third of that, so a ranking of metals is the calculation's, and may not hold in real contacts. The 25 electron barriers that were calculated at 0.6 eV or less, with 1.5 eV or more for holes, were 0.5 eV too low on average. About a fifth of the library was added after this comparison: most of its magnets, ordered alloys and semimetals, every crystal of over 24 atoms, and those with Pr, Nd or a noble gas. Eleven electron barriers with those metals, seven of them Cr's, were then 0.77 eV off, or 0.43 without Cr on BN, which was 2.2 eV too low. Three more were stopped unfinished.", "properties": {"electron barrier": {"bar": "missed, with an error in a change of substrate of 0.63 eV, against a bar of 0.40 and 1.31 for predicting no change", "least_change_taken_as_resolved": "0.65 eV"}, "hole barrier": {"bar": "missed, with an error in a change of substrate of 0.80 eV, against a bar of 0.40 and 1.71 for predicting no change", "least_change_taken_as_resolved": "0.8 eV"}}, "failed": {"a barrier's change between two metals on one substrate": "an error of 0.44 eV, against a bar of 0.40 and 0.38 for predicting no change", "work of separation": "an error in a change of 1.04 J/m², against a bar of 0.45 and 0.54 for predicting no change"}}, "known_limit": "Against measurements of liquid metals on crystals with a gap, this method's works of separation did worse than predicting no change. They are those of ideal, clean faces, and can be many times the measured ones, above all on diamond, SiC and nitrides.", "warnings": ["Nothing tests how far the two crystals would react in time, or whether this interface could be grown. Other faces, endings or oxygen contents can give very different values."], "caution": "Some of these results are doubtful; see the notes after them.", "substrate": {"formula": "IrAs3", "space_group": "Im-3", "lattice_lengths_A": [8.492, 8.492, 8.492], "face": "(100)", "cells_in_the_ending": 1, "outer_planes_before_relaxing": "As₂, As₄ at 1.3 Å, Ir₄ at 2.1 Å, As₄ at 3.0 Å (the cut goes through a plane of As₄, and leaves it partly filled, with As₂)", "on_the_relaxed_bare_face": "each element's outermost atom lies at a depth of 0.0 Å for As and 1.6 Å for Ir", "hse06_gap_eV": 0.73, "r2scan_rvv10_gap_without_spin_orbit_coupling_eV": 0.4, "spin_orbit_coupling_included": true, "bare_ionisation_energy_eV": 4.76, "bare_electron_affinity_eV": 4.03}, "film": {"formula": "Ag", "space_group": "Fm-3m", "lattice_lengths_A": [4.083, 4.083, 4.083], "face": "(100)", "cells_in_the_ending": 1, "outer_planes_before_relaxing": "Ag, Ag at 2.0 Å", "note": "The lattice lengths are the unstrained crystal's, and the bare levels the strained film's.", "bare_work_function_eV": 4.28}, "fit": "9 cells of Ag(100) on 1 of IrAs₃(100), with [01-1] along [001], in 72.1 Å² and 150 atoms; the film is strained by −1.9% and −1.9% in the plane and +2.7% along its normal", "values": {"electron_barrier_eV": 1.0, "hole_barrier_eV": -0.27, "work_of_separation_J_per_m2": 1.42, "shortest_distance_across_A": 2.55, "interface_dipole_eV": -0.75}, "standard_errors": {"electron_barrier_eV": 0.27, "hole_barrier_eV": 0.27, "interface_dipole_eV": 0.27}, "definitions": {"electron_barrier_eV": "The substrate's conduction edge less the Fermi level.", "hole_barrier_eV": "The Fermi level less the substrate's valence edge.", "work_of_separation_J_per_m2": "The energy to part the interface into two relaxed slabs, with the film still strained.", "shortest_distance_across_A": "The shortest distance between an atom of the substrate and one of the film.", "interface_dipole_eV": "How far joining raises the film's levels against the substrate's, from where a common vacuum level puts them.", "standard_errors": "Rough allowances for tied endings, a field in a slab, charge in r²SCAN's bands or a semimetal's gap on the k-mesh. They aren't statistical, and leave out the method's own error."}, "search": ["the learned potential PET-MAD, with D3's dispersion, relaxed 32 placings, and has a work of separation of 1.56 J/m² for this one", "IrAs₃ ends, before relaxing and in one cell of its face, in As₂, As₄ at 1.3 Å, Ir₄ at 2.1 Å, As₄ at 3.0 Å (the cut goes through a plane of As₄, and leaves it partly filled, with As₂)"], "other_endings": [], "bonding": "shortest distance across 2.55 Å (Ag–As, the film's atom first); contacts within 1.17 times their covalent radii and 0.7 Å of both atoms' shortest: Ag–As 13.9 per nm² at 2.55–2.78 Å", "structure": {"cell_A": [[8.492, 0.0, 0.0], [0.0, 8.492, 0.0], [0.0, 0.0, 50.4]], "symbols": "As As As As As As Ir Ir Ir Ir As As As As As As As As As As As As Ir Ir Ir Ir As As As As As As As As As As As As Ir Ir Ir Ir As As As As As As As As As As As As Ir Ir Ir Ir As As As As As As As As As As As As Ir Ir Ir Ir As As As As As As As As As As As As Ir Ir Ir Ir As As As As As As Ag Ag Ag Ag Ag Ag Ag Ag Ag Ag Ag Ag Ag Ag Ag Ag Ag Ag Ag Ag Ag Ag Ag Ag Ag Ag Ag Ag Ag Ag Ag Ag Ag Ag Ag Ag Ag Ag Ag Ag Ag Ag Ag Ag Ag Ag Ag Ag Ag Ag Ag Ag Ag Ag", "substrate_atoms": 96, "positions_from_the_learned_potential_A": [[7.37, 2.92, 6.58], [1.12, 2.93, 6.58], [3.05, 8.48, 7.94], [5.44, 8.48, 7.93], [4.24, 5.4, 8.23], [4.24, 3.11, 8.32], [2.17, 6.41, 8.82], [6.36, 2.11, 8.72], [6.32, 6.41, 8.83], [2.13, 2.11, 8.72], [8.49, 7.28, 9.54], [8.49, 1.24, 9.54], [1.26, 4.26, 9.55], [7.23, 4.26, 9.55], [3.0, 7.23, 10.86], [5.48, 1.28, 10.85], [5.49, 7.22, 10.86], [3.01, 1.28, 10.85], [7.21, 4.24, 12.04], [1.28, 4.24, 12.04], [0.0, 1.23, 12.12], [0.0, 7.26, 12.12], [6.37, 2.12, 12.95], [2.12, 6.37, 12.95], [2.12, 2.12, 12.95], [6.37, 6.37, 12.95], [4.25, 3.01, 13.78], [4.25, 5.48, 13.78], [5.54, 0.0, 13.84], [2.95, 0.0, 13.84], [7.26, 2.95, 15.07], [1.23, 5.54, 15.07], [1.23, 2.95, 15.07], [7.26, 5.54, 15.07], [2.95, 0.0, 16.31], [5.54, 0.0, 16.31], [4.25, 5.48, 16.37], [4.25, 3.01, 16.37], [2.12, 6.37, 17.2], [6.37, 2.12, 17.2], [6.37, 6.37, 17.2], [2.12, 2.12, 17.2], [0.0, 7.26, 18.03], [0.0, 1.23, 18.03], [1.29, 4.25, 18.09], [7.2, 4.25, 18.09], [3.01, 7.2, 19.32], [5.48, 1.29, 19.32], [5.48, 7.2, 19.32], [3.01, 1.29, 19.32], [7.2, 4.25, 20.55], [1.29, 4.25, 20.55], [0.0, 1.23, 20.61], [0.0, 7.26, 20.61], [6.37, 2.12, 21.44], [2.12, 6.37, 21.44], [2.12, 2.12, 21.44], [6.37, 6.37, 21.44], [4.25, 3.01, 22.27], [4.25, 5.48, 22.27], [5.54, 0.0, 22.33], [2.95, 8.49, 22.33], [7.26, 2.95, 23.57], [1.23, 5.54, 23.57], [1.23, 2.95, 23.57], [7.26, 5.54, 23.57], [2.95, 0.0, 24.8], [5.54, 0.0, 24.8], [4.25, 5.48, 24.86], [4.25, 3.01, 24.86], [2.12, 6.37, 25.69], [6.37, 2.12, 25.69], [6.37, 6.37, 25.69], [2.12, 2.12, 25.69], [8.49, 7.27, 26.56], [8.49, 1.23, 26.56], [1.28, 4.24, 26.42], [7.21, 4.25, 26.42], [3.0, 7.2, 27.86], [5.5, 1.29, 27.86], [5.49, 7.2, 27.86], [3.0, 1.29, 27.86], [7.2, 4.25, 28.83], [1.29, 4.25, 28.84], [0.0, 1.24, 29.16], [8.49, 7.26, 29.17], [6.38, 2.19, 29.9], [2.11, 6.31, 29.9], [2.11, 2.19, 29.9], [6.38, 6.32, 29.9], [4.25, 3.06, 30.69], [4.25, 5.45, 30.7], [5.62, 0.01, 30.94], [2.88, 0.01, 30.94], [1.21, 4.25, 31.41], [7.28, 4.25, 31.41], [5.68, 7.09, 43.82], [4.26, 0.01, 41.75], [5.68, 7.09, 39.65], [4.26, 0.01, 37.56], [5.66, 7.1, 35.46], [4.26, 0.01, 33.3], [0.01, 7.09, 43.82], [7.09, 0.01, 41.75], [0.02, 7.09, 39.65], [7.1, 0.01, 37.56], [0.01, 7.13, 35.44], [7.08, 0.01, 33.25], [2.84, 7.09, 43.82], [1.43, 0.01, 41.75], [2.85, 7.09, 39.65], [1.43, 0.01, 37.56], [2.86, 7.1, 35.46], [1.44, 0.01, 33.24], [5.68, 4.25, 43.82], [4.26, 5.67, 41.75], [5.68, 4.26, 39.65], [4.26, 5.68, 37.57], [5.65, 4.25, 35.49], [4.26, 5.66, 33.32], [0.01, 4.25, 43.82], [7.09, 5.67, 41.75], [0.02, 4.26, 39.65], [7.09, 5.68, 37.56], [0.02, 4.26, 35.51], [7.07, 5.73, 33.48], [2.84, 4.25, 43.82], [1.43, 5.67, 41.75], [2.85, 4.26, 39.65], [1.43, 5.68, 37.56], [2.87, 4.26, 35.48], [1.45, 5.74, 33.47], [5.68, 1.42, 43.82], [4.26, 2.84, 41.75], [5.68, 1.43, 39.65], [4.26, 2.84, 37.57], [5.66, 1.41, 35.46], [4.26, 2.84, 33.32], [0.01, 1.42, 43.82], [7.09, 2.84, 41.75], [0.02, 1.43, 39.65], [7.09, 2.83, 37.56], [0.02, 1.39, 35.44], [7.07, 2.77, 33.48], [2.84, 1.42, 43.82], [1.43, 2.84, 41.75], [2.85, 1.43, 39.65], [1.43, 2.83, 37.56], [2.87, 1.41, 35.46], [1.45, 2.77, 33.48]], "relaxed_positions_A": [[7.37, 2.92, 6.58], [1.12, 2.93, 6.58], [3.05, 8.48, 7.94], [5.44, 8.48, 7.93], [4.24, 5.4, 8.23], [4.24, 3.11, 8.32], [2.17, 6.41, 8.82], [6.36, 2.11, 8.72], [6.32, 6.41, 8.83], [2.13, 2.11, 8.72], [8.49, 7.28, 9.54], [8.49, 1.24, 9.54], [1.26, 4.26, 9.55], [7.23, 4.26, 9.55], [3.0, 7.23, 10.86], [5.48, 1.28, 10.85], [5.49, 7.22, 10.86], [3.01, 1.28, 10.85], [7.21, 4.24, 12.04], [1.28, 4.24, 12.04], [0.0, 1.23, 12.12], [0.0, 7.26, 12.12], [6.37, 2.12, 12.95], [2.12, 6.37, 12.95], [2.12, 2.12, 12.95], [6.37, 6.37, 12.95], [4.25, 3.01, 13.78], [4.25, 5.48, 13.78], [5.54, 0.0, 13.84], [2.95, 0.0, 13.84], [7.26, 2.95, 15.07], [1.23, 5.54, 15.07], [1.23, 2.95, 15.07], [7.26, 5.54, 15.07], [2.95, 0.0, 16.31], [5.54, 0.0, 16.31], [4.25, 5.48, 16.37], [4.25, 3.01, 16.37], [2.12, 6.37, 17.2], [6.37, 2.12, 17.2], [6.37, 6.37, 17.2], [2.12, 2.12, 17.2], [0.0, 7.26, 18.03], [0.0, 1.23, 18.03], [1.29, 4.25, 18.09], [7.2, 4.25, 18.09], [3.01, 7.2, 19.32], [5.48, 1.29, 19.32], [5.48, 7.2, 19.32], [3.01, 1.29, 19.32], [7.2, 4.25, 20.55], [1.29, 4.25, 20.55], [0.0, 1.23, 20.61], [0.0, 7.26, 20.61], [6.37, 2.12, 21.44], [2.12, 6.37, 21.44], [2.12, 2.12, 21.44], [6.37, 6.37, 21.44], [4.25, 3.01, 22.27], [4.25, 5.48, 22.27], [5.54, 0.0, 22.33], [2.95, 8.49, 22.33], [7.26, 2.95, 23.57], [1.23, 5.54, 23.57], [1.23, 2.95, 23.57], [7.26, 5.54, 23.57], [2.95, 0.0, 24.8], [5.54, 0.0, 24.8], [4.25, 5.48, 24.86], [4.25, 3.01, 24.86], [2.12, 6.37, 25.69], [6.37, 2.12, 25.69], [6.37, 6.37, 25.69], [2.12, 2.12, 25.69], [8.49, 7.27, 26.56], [8.49, 1.23, 26.56], [1.28, 4.25, 26.46], [7.21, 4.25, 26.46], [3.0, 7.19, 27.86], [5.49, 1.3, 27.86], [5.49, 7.19, 27.86], [3.0, 1.3, 27.86], [7.19, 4.25, 28.87], [1.3, 4.25, 28.87], [0.0, 1.23, 29.16], [8.49, 7.26, 29.16], [6.38, 2.17, 29.91], [2.12, 6.32, 29.92], [2.12, 2.17, 29.92], [6.38, 6.32, 29.92], [4.25, 3.04, 30.75], [4.25, 5.45, 30.75], [5.63, 0.0, 30.97], [2.87, 0.0, 30.97], [1.22, 4.25, 31.43], [7.27, 4.25, 31.43], [5.67, 7.08, 43.82], [4.26, 0.01, 41.76], [5.68, 7.09, 39.65], [4.26, 0.01, 37.57], [5.66, 7.1, 35.48], [4.26, 0.01, 33.38], [0.01, 7.08, 43.82], [7.09, 0.01, 41.76], [0.01, 7.09, 39.65], [7.1, 0.01, 37.57], [0.01, 7.12, 35.46], [7.09, 0.01, 33.28], [2.84, 7.08, 43.82], [1.43, 0.01, 41.76], [2.85, 7.09, 39.65], [1.42, 0.01, 37.57], [2.86, 7.1, 35.48], [1.42, 0.01, 33.28], [5.67, 4.25, 43.82], [4.26, 5.67, 41.76], [5.68, 4.26, 39.65], [4.26, 5.67, 37.57], [5.67, 4.25, 35.48], [4.26, 5.66, 33.37], [0.01, 4.25, 43.82], [7.09, 5.67, 41.76], [0.01, 4.26, 39.65], [7.09, 5.68, 37.56], [0.02, 4.26, 35.5], [7.08, 5.76, 33.48], [2.84, 4.25, 43.82], [1.43, 5.67, 41.76], [2.85, 4.26, 39.65], [1.43, 5.68, 37.56], [2.85, 4.26, 35.48], [1.44, 5.76, 33.47], [5.67, 1.42, 43.82], [4.26, 2.84, 41.76], [5.68, 1.42, 39.65], [4.26, 2.84, 37.57], [5.66, 1.41, 35.48], [4.26, 2.85, 33.37], [0.01, 1.42, 43.82], [7.09, 2.84, 41.76], [0.01, 1.42, 39.65], [7.09, 2.83, 37.56], [0.01, 1.39, 35.46], [7.08, 2.75, 33.49], [2.84, 1.42, 43.82], [1.43, 2.84, 41.76], [2.85, 1.42, 39.65], [1.43, 2.84, 37.56], [2.86, 1.41, 35.48], [1.45, 2.75, 33.48]], "largest_force_eV_per_A": 0.014}, "notes_on_the_results": {"warnings": ["Alone, the slab of IrAs₃ has states deep in its gap, as a face that isn't fully reconstructed does. Its bare levels, the dipole and the work may therefore be far from a real surface's, and so may the line-up where the crystals hardly bond.", "The Fermi level has reached r²SCAN's own valence band, whose carriers hold it back, so the barriers are less sure. The edges are read just behind the relaxed atoms.", "A negative barrier's size isn't reliable, since the edges were corrected after the charge had settled, and the k-mesh misses the band's extremum. It means that there is little or no barrier, and that the other is about the gap.", "The joined cell has rearranged, moving an atom of As in IrAs₃ by 1.4 Å, and another search could end elsewhere.", "Alone, the slab of IrAs₃ has rearranged, moving an atom of As by 1.4 Å, much as in the joined cell. Its bare levels are that slab's, and the work is measured against it."]}, "run_times": ["structure search with the learned potential PET-MAD and D3 (150 atoms): 281 s on 16 vCPUs (Intel Xeon).", "r²SCAN+rVV10 potentials and edges of a bulk crystal in our DFT code (16 atoms): 7 s on 16 vCPUs (AMD EPYC).", "HSE06 band edges of a bulk crystal in our DFT code (16 atoms): 31 s on 16 vCPUs (AMD EPYC).", "r²SCAN+rVV10 relaxation of a slab in our DFT code, 3 runs (54 to 150 atoms): 34 to 442 s each on 16 vCPUs (Intel Xeon).", "r²SCAN+rVV10 single point of a slab in our DFT code, 3 runs (54 to 150 atoms): 48 to 747 s each on 16 vCPUs (Intel Xeon)."]}